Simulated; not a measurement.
{"series": "Selective deposition: each precursor on a layer of SiMe₃(NMe₂) [(dimethylamino)trimethylsilane] on β-Si₃N₄(0001) with 6.0 OH and 6.0 NH per nm²", "what_changes": "the precursor", "about": "These values are gathered from the members' own records, and the series may have further members that aren't given here. A pair of members is compared in the methods that have both. The methods disagree on it if two put it in opposite orders, each by more than any stated margin, and it's otherwise too close to tell if one is within that margin. Signs are counted likewise. A percentage is null where the mean size is within the margin. Agreement between methods doesn't show that they're right.", "quantities": [{"quantity": "the whole precursor's adsorption energy on the full layer, in eV", "methods_and_checks": ["Plane-wave PAW DFT on slabs in the DFT code. Learned potentials proposed the structures, r²SCAN+rVV10 converged them, and any other method is a single point on those. Energies have no zero-point terms. Each member has the fastest of its searched reactions, by transition-state theory at 250 °C and 10 Pa, so the sort can change along the series. A product can fall back until its by-product leaves, or until a further step uses it up, which is assumed to take a second. An H atom that splits off an arriving molecule on a metal is assumed not to return. The layer is one packing in a small periodic cell, on an ideal slab, and a missing molecule repeats in every cell. A real layer has a range of gaps, and boundaries and dirt, and can spread aside to make room. A co-reactant can also change it, as by hydrolysing a silane's remaining ligands. So these numbers don't say whether a real film grows. No barrier in a layer has been checked against a measurement. Forty cases on layers were searched again, from another seed and with twice the effort. In r²SCAN+rVV10, 76 bound states moved by 0.06 eV on average (5% of the binding), and three were lower by 0.2 to 0.9 eV. 126 reactions' tops moved by 0.15 eV (13% of their mean distance from the gas's level): 12 were lower by 0.2 to 1.3 eV, and 14 higher by 0.2 to 1.0. So the fastest rate at 250 °C moved over a hundredfold on 17 of 75 faces. Both searches share their potentials and their rules for sites, and can miss the same path. These are calculated steps on ideal slabs, and no forecast of whether or where a film grows, even where the methods agree. A rule that we built on such steps called 22 of 50 published cases of selective deposition rightly (44%), where always saying “no selectivity” gets 25."], "members": [{"member": "Hf(NMe₂)₄ [tetrakis(dimethylamido)hafnium]", "r²SCAN+rVV10": -0.55, "rev-vdW-DF2": -0.46, "optB88-vdW": -0.71, "HSE06-D3(BJ)": -0.59, "ωB97M-V": -0.61}, {"member": "HfCl₄ [hafnium tetrachloride]", "r²SCAN+rVV10": -0.35, "rev-vdW-DF2": -0.25, "optB88-vdW": -0.44, "HSE06-D3(BJ)": -0.45, "ωB97M-V": -0.4}, {"member": "MoCl₅ [molybdenum pentachloride]", "r²SCAN+rVV10": -0.45, "rev-vdW-DF2": -0.36, "optB88-vdW": -0.6, "HSE06-D3(BJ)": -0.58}, {"member": "MoO₂Cl₂ [dichlorodioxomolybdenum]", "r²SCAN+rVV10": -0.4, "rev-vdW-DF2": -0.29, "optB88-vdW": -0.47, "HSE06-D3(BJ)": -0.5}, {"member": "Ru(tmm)(CO)₃ [tricarbonyl(trimethylenemethane)ruthenium]", "r²SCAN+rVV10": -0.45, "rev-vdW-DF2": -0.36, "optB88-vdW": -0.56, "HSE06-D3(BJ)": -0.47, "ωB97M-V": -0.48}]}, {"quantity": "the energy of the fastest reaction's top on the full layer, from the reactants, in eV", "methods_and_checks": ["Plane-wave PAW DFT on slabs in the DFT code. Learned potentials proposed the structures, r²SCAN+rVV10 converged them, and any other method is a single point on those. Energies have no zero-point terms. Each member has the fastest of its searched reactions, by transition-state theory at 250 °C and 10 Pa, so the sort can change along the series. A product can fall back until its by-product leaves, or until a further step uses it up, which is assumed to take a second. An H atom that splits off an arriving molecule on a metal is assumed not to return. The layer is one packing in a small periodic cell, on an ideal slab, and a missing molecule repeats in every cell. A real layer has a range of gaps, and boundaries and dirt, and can spread aside to make room. A co-reactant can also change it, as by hydrolysing a silane's remaining ligands. So these numbers don't say whether a real film grows. No barrier in a layer has been checked against a measurement. Forty cases on layers were searched again, from another seed and with twice the effort. In r²SCAN+rVV10, 76 bound states moved by 0.06 eV on average (5% of the binding), and three were lower by 0.2 to 0.9 eV. 126 reactions' tops moved by 0.15 eV (13% of their mean distance from the gas's level): 12 were lower by 0.2 to 1.3 eV, and 14 higher by 0.2 to 1.0. So the fastest rate at 250 °C moved over a hundredfold on 17 of 75 faces. Both searches share their potentials and their rules for sites, and can miss the same path. These are calculated steps on ideal slabs, and no forecast of whether or where a film grows, even where the methods agree. A rule that we built on such steps called 22 of 50 published cases of selective deposition rightly (44%), where always saying “no selectivity” gets 25."], "members": [{"member": "Hf(NMe₂)₄ [tetrakis(dimethylamido)hafnium]", "note": "O–H* + Hf(NMe₂)₄ → O–Hf(NMe₂)₃* + HNMe₂. Its top is a constrained structure, and no saddle.", "r²SCAN+rVV10": 0.62, "rev-vdW-DF2": 0.95, "optB88-vdW": 0.49, "HSE06-D3(BJ)": 0.75, "ωB97M-V": 0.45}, {"member": "HfCl₄ [hafnium tetrachloride]", "note": "O–H* + HfCl₄ → O–HfCl₃* + HCl. Its top is a constrained structure, and no saddle.", "r²SCAN+rVV10": 0.81, "rev-vdW-DF2": 1.09, "optB88-vdW": 0.84, "HSE06-D3(BJ)": 0.77, "ωB97M-V": 0.73}, {"member": "MoCl₅ [molybdenum pentachloride]", "note": "O–H* + MoCl₅ → O–MoCl₄* + HCl. Its top is a constrained structure, and no saddle.", "r²SCAN+rVV10": 1.41, "rev-vdW-DF2": 1.67, "optB88-vdW": 1.39, "HSE06-D3(BJ)": 1.37}, {"member": "MoO₂Cl₂ [dichlorodioxomolybdenum]", "note": "O–H* + MoO₂Cl₂ → O–MoO₂Cl* + HCl. Its top is a constrained structure, and no saddle.", "r²SCAN+rVV10": 0.67, "rev-vdW-DF2": 0.91, "optB88-vdW": 0.68, "HSE06-D3(BJ)": 0.62}, {"member": "Ru(tmm)(CO)₃ [tricarbonyl(trimethylenemethane)ruthenium]", "note": "Ru(tmm)(CO)₃ → Ru(tmm)(CO)₂* + CO.", "r²SCAN+rVV10": 2.49, "rev-vdW-DF2": 2.81, "optB88-vdW": 2.39, "HSE06-D3(BJ)": 2.52, "ωB97M-V": 2.11}]}, {"quantity": "the whole precursor's adsorption energy on the layer with one molecule missing, in eV", "methods_and_checks": ["Plane-wave PAW DFT on slabs in the DFT code. Learned potentials proposed the structures, r²SCAN+rVV10 converged them, and any other method is a single point on those. Energies have no zero-point terms. Each member has the fastest of its searched reactions, by transition-state theory at 250 °C and 10 Pa, so the sort can change along the series. A product can fall back until its by-product leaves, or until a further step uses it up, which is assumed to take a second. An H atom that splits off an arriving molecule on a metal is assumed not to return. The layer is one packing in a small periodic cell, on an ideal slab, and a missing molecule repeats in every cell. A real layer has a range of gaps, and boundaries and dirt, and can spread aside to make room. A co-reactant can also change it, as by hydrolysing a silane's remaining ligands. So these numbers don't say whether a real film grows. No barrier in a layer has been checked against a measurement. Forty cases on layers were searched again, from another seed and with twice the effort. In r²SCAN+rVV10, 76 bound states moved by 0.06 eV on average (5% of the binding), and three were lower by 0.2 to 0.9 eV. 126 reactions' tops moved by 0.15 eV (13% of their mean distance from the gas's level): 12 were lower by 0.2 to 1.3 eV, and 14 higher by 0.2 to 1.0. So the fastest rate at 250 °C moved over a hundredfold on 17 of 75 faces. Both searches share their potentials and their rules for sites, and can miss the same path. These are calculated steps on ideal slabs, and no forecast of whether or where a film grows, even where the methods agree. A rule that we built on such steps called 22 of 50 published cases of selective deposition rightly (44%), where always saying “no selectivity” gets 25."], "members": [{"member": "Hf(NMe₂)₄ [tetrakis(dimethylamido)hafnium]", "r²SCAN+rVV10": -1.37, "rev-vdW-DF2": -1.09, "optB88-vdW": -1.57, "HSE06-D3(BJ)": -1.36, "ωB97M-V": -1.41}, {"member": "HfCl₄ [hafnium tetrachloride]", "r²SCAN+rVV10": -1.82, "rev-vdW-DF2": -1.59, "optB88-vdW": -1.9, "HSE06-D3(BJ)": -2.0, "ωB97M-V": -1.93}, {"member": "MoCl₅ [molybdenum pentachloride]", "r²SCAN+rVV10": -1.37, "rev-vdW-DF2": -1.15, "optB88-vdW": -1.46, "HSE06-D3(BJ)": -1.46}, {"member": "MoO₂Cl₂ [dichlorodioxomolybdenum]", "r²SCAN+rVV10": -0.76, "rev-vdW-DF2": -0.53, "optB88-vdW": -0.77, "HSE06-D3(BJ)": -0.87}, {"member": "Ru(tmm)(CO)₃ [tricarbonyl(trimethylenemethane)ruthenium]", "r²SCAN+rVV10": -0.7, "rev-vdW-DF2": -0.57, "optB88-vdW": -0.85, "HSE06-D3(BJ)": -0.73, "ωB97M-V": -0.77}]}, {"quantity": "the energy of the fastest reaction's top on the layer with one molecule missing, from the reactants, in eV", "methods_and_checks": ["Plane-wave PAW DFT on slabs in the DFT code. Learned potentials proposed the structures, r²SCAN+rVV10 converged them, and any other method is a single point on those. Energies have no zero-point terms. Each member has the fastest of its searched reactions, by transition-state theory at 250 °C and 10 Pa, so the sort can change along the series. A product can fall back until its by-product leaves, or until a further step uses it up, which is assumed to take a second. An H atom that splits off an arriving molecule on a metal is assumed not to return. The layer is one packing in a small periodic cell, on an ideal slab, and a missing molecule repeats in every cell. A real layer has a range of gaps, and boundaries and dirt, and can spread aside to make room. A co-reactant can also change it, as by hydrolysing a silane's remaining ligands. So these numbers don't say whether a real film grows. No barrier in a layer has been checked against a measurement. Forty cases on layers were searched again, from another seed and with twice the effort. In r²SCAN+rVV10, 76 bound states moved by 0.06 eV on average (5% of the binding), and three were lower by 0.2 to 0.9 eV. 126 reactions' tops moved by 0.15 eV (13% of their mean distance from the gas's level): 12 were lower by 0.2 to 1.3 eV, and 14 higher by 0.2 to 1.0. So the fastest rate at 250 °C moved over a hundredfold on 17 of 75 faces. Both searches share their potentials and their rules for sites, and can miss the same path. These are calculated steps on ideal slabs, and no forecast of whether or where a film grows, even where the methods agree. A rule that we built on such steps called 22 of 50 published cases of selective deposition rightly (44%), where always saying “no selectivity” gets 25."], "members": [{"member": "Hf(NMe₂)₄ [tetrakis(dimethylamido)hafnium]", "note": "O–H* + Hf(NMe₂)₄ → O–Hf(NMe₂)₃* + HNMe₂. Its top is a constrained structure, and no saddle.", "r²SCAN+rVV10": -1.19, "rev-vdW-DF2": -1.01, "optB88-vdW": -1.47, "HSE06-D3(BJ)": -1.21, "ωB97M-V": -1.22}, {"member": "HfCl₄ [hafnium tetrachloride]", "note": "O–H* + HfCl₄ → O–HfCl₃* + HCl. Its top is a constrained structure, and no saddle.", "r²SCAN+rVV10": -0.34, "rev-vdW-DF2": -0.19, "optB88-vdW": -0.46, "HSE06-D3(BJ)": -0.46, "ωB97M-V": -0.37}, {"member": "MoCl₅ [molybdenum pentachloride]", "note": "O–H* + MoCl₅ → O–MoCl₄* + HCl. Its top is a constrained structure, and no saddle.", "r²SCAN+rVV10": -0.21, "rev-vdW-DF2": -0.04, "optB88-vdW": -0.39, "HSE06-D3(BJ)": -0.15}, {"member": "MoO₂Cl₂ [dichlorodioxomolybdenum]", "note": "O–H* + MoO₂Cl₂ → O–MoO₂Cl* + HCl.", "r²SCAN+rVV10": -0.04, "rev-vdW-DF2": 0.15, "optB88-vdW": -0.07, "HSE06-D3(BJ)": -0.1}, {"member": "Ru(tmm)(CO)₃ [tricarbonyl(trimethylenemethane)ruthenium]", "note": "O–H* + Ru(tmm)(CO)₃ → O–Ru(CO)₃(tmm·H)*.", "r²SCAN+rVV10": 0.74, "rev-vdW-DF2": 0.77, "optB88-vdW": 0.49, "HSE06-D3(BJ)": 0.73, "ωB97M-V": 0.72}]}]}